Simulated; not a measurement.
{"film": "amorphous Ga–Zn oxide (Ga:Zn = 1:5)", "defect": "an added O₂ molecule", "series": "O₂ molecules in amorphous Ga–Zn oxide (Ga:Zn = 1:5), from site to site", "method": "Plane-wave PAW DFT in our DFT code, at the one k-point (¼, ¼, ¼) and at the film's own fixed lattice. r²SCAN found the structures, with the middle of a smooth cutoff at 330 eV in the searches and then at 540 eV. HSE06, DD-PBE0 and HISS are single points at those structures, at 510 eV. DD-PBE0 has 1/ε∞ = 0.288 of exact exchange, by the film's calculated ε∞, and HISS is a double range-separated hybrid. An even number of electrons was relaxed without spin, and then tested for a lower magnetic state in r²SCAN, but not in the hybrids. \"HSE06, relaxed\" is no single point, but has each structure converged again in HSE06. At each charge DFT relaxed starting structures about the site. Where a first round of those gave a form of the wanted sort, with an even number of electrons, a learned potential proposed more. The lowest form of that sort was taken, which needn't be the lowest in the cell. Where hops were searched, it then settled, step by step, into any lower minimum that it reaches with its charge kept, either over less than 0.2 eV or, if that minimum is no hop away, by a way no higher than its lowest hop. The film wasn't annealed about it. The two added O stay bonded: as a molecule at 0, a superoxide at −1 and a peroxide at −2. Unlike other even forms, the molecule was relaxed with spin, as a triplet, and has to keep at least 1.4 of its spin of 2 on its own atoms. Two separate added O may lie lower, and so may the charge −4, as two oxide ions. The first starts lay within about 3.5 Å of the chosen O, and were followed wherever they relaxed to. No dispersion correction was added, which would lower a molecule's energy in the film. Its turning and rattling are treated as harmonic vibrations, which is crude in a wide void. A hop moves the defect by over 1.5 Å, or changes which anions are bonded to each other. It keeps its charge all the way, and in r²SCAN has a barrier back of at least 0.15 eV. Ways on which the charge leaves for a band weren't aimed at, and don't count. A hop may only cross the void that it's in, and leaving that can take several times as much, so the lowest doesn't show how mobile it is. It starts beside its cell's widest void, so the barriers to leaving that are probably higher than those between narrower places. Only the triplet's moves to other voids were aimed at, and at most sites only to those in which the molecule has at least 1.6 of its spin. That shuts out narrow voids, and any where it shares its spin with the film's O. A way counts if it keeps 1.4 at every minimum, though it may have less at a saddle. Splitting, or bonding to the film's O as a singlet, may be easier. A hop's barrier is r²SCAN's highest saddle over the start, with no zero-point energy or correction for images. Where it has several, those within 0.1 eV of that one were tested too, and some lower ones, as where its prefactor is large. Its rate adds the waiting time over any of them that lengthens the wait by a quarter or more in some method. An untested one may still be the slowest. A rate is along that one way, and counts no time in any minimum but the start. A hop's end may fall further. A single hop may be undone, so these aren't the activation energies of diffusion. Climbing-image nudged elastic bands (NEBs) ran towards the likeliest neighbouring minima. A saddle was sought at each hump, and any that converged was relaxed down both sides, until saddles, or NEBs with no hump, joined the two ends, or a few rounds had run. The lowest hops found are given, with each sort of end in turn. Rates are from harmonic transition-state theory with quantum modes and no thermal expansion, times Skodje and Truhlar's tunnelling factor for a parabolic barrier. A prefactor is one saddle's rate divided by exp(−barrier/kT), so it includes the zero-point energy, which the barrier leaves out. Every method's rate has r²SCAN's prefactor, in which any other mode within 15 cm⁻¹ of zero counts as 15. The modes are the whole cell's, at the lower cutoff. Structures and charges are r²SCAN's. A way that was still unjoined after a few rounds of NEBs was dropped, unless those put it under every joined hop, in which case more were run. In, Ga and Zn count as bonded to O, F or N within 2.65, 2.35 and 2.5 Å, and to Cl within 0.35 more. Two anions are bonded within 2.1 Å, or 2.3 with Cl. A metal's count of O leaves out an added O₂. Its bond to O is broken or made if it passes that length by 0.15 Å on both sides.", "film's_making": "The film is modelled by 7 cubic, periodic and stoichiometric cells of 150 atoms, with no surface and no hydrogen of their own. A learned potential cooled each from a melt, at 30 K/ps from 1,900 to 700 K, at no pressure. Most compositions were cooled more slowly, but those like this one then tend to crystallise. 1 more of this film's cells was dropped for beginning to crystallise. r²SCAN relaxed the cells to zero pressure, though a cube keeps a shear stress of about 1 GPa, and aged them: it put a vacancy (neutral, and +2) or a proton at each O, or a hydride beside each metal atom, relaxed, undid that and relaxed again, and kept any form that was over 0.04 eV lower with no O–O or metal–metal bond. A wider search can still find lower ones. A sputtered or ALD film isn't made so, and its structure may differ.", "known_errors": "At 14 sites of seven such defects in two compositions, r²SCAN's search was repeated with about twice the starts and paths. Two, of F and Cl in an O's place, found lower starts and hadn't ended. Of the others' 14 lowest barriers, eight stayed within 0.05 eV, and six fell, by 3 to 23%, so a lower hop is often missed. Converged again in cells four times as large, in r²SCAN at the lower cutoff, 13 barriers moved by 0.06 eV (root mean square; 4% of their mean), and one of them by about 20%. Another, which moves 26 atoms, didn't converge there. At the same structures, 94 r²SCAN barriers, none of them O₂'s, differed in VASP by 0.05 eV (root mean square; 4% of their mean), and the oxide ion's by 9%. Against the RPA at the same structures, 131 barriers of F, Cl, N₂ and the oxide ion differed by 8% in r²SCAN, 4% in HSE06, 5% in DD-PBE0 and 14% in HISS (root mean squares, over their mean of 1.3 eV). These defects' prefactors weren't tested, and nor was the harmonic approximation.", "lab_check": "We know of no measured barrier or rate that is surely this defect's, so these values are unchecked.", "cell": {"atoms": "Ga12 Zn60 O78", "side_Å": 12.41, "film's_density_g/cm³": 5.27}, "site": "cell 3, site 72, an O that was chosen beside its cell's widest void", "charges": [{"charge": "0", "start": {"it_is": "a triplet O₂ molecule", "bonds": ["O–O at 1.211 Å"], "its_anions": [{"atom": "O", "its_metals_(and_how_many_O_each_has)": "Zn at 2.49 Å (4 O)", "Bader_charge_e": -0.07, "spin": 0.91}, {"atom": "O", "its_metals_(and_how_many_O_each_has)": "none", "Bader_charge_e": -0.04, "spin": 0.94}]}, "other_charges'_lowest_forms,_with_electrons_at_the_conduction_edge": {"−1": {"away_Å": 1.0, "over_this_start,_with_that_move_but_no_barrier_eV": {"r²SCAN": -0.27, "HSE06": -0.55, "DD-PBE0": -1.02, "HISS": -1.01, "HSE06, relaxed": -0.56}}, "−2": {"away_Å": 1.6, "over_this_start,_with_that_move_but_no_barrier_eV": {"r²SCAN": -0.46, "HSE06": -1.02, "DD-PBE0": -1.95, "HISS": -1.97, "HSE06, relaxed": -1.05}}}, "search": "12 relaxations at neighbouring places, 7 NEBs and 3 saddles, some of which may be the same", "hops": [{"hop": "O₂ moves to another place", "its_move_Å": 5.07, "saddles_on_the_way": 1, "film's_change": {"furthest_move": "O by 5.32 Å", "move_over_0.5_Å": "4 O and 1 Zn", "bonds_broken": "3 Zn–O", "bonds_made": "1 Ga–O and 2 Zn–O"}, "saddle": {"its_unstable_mode_moves_most": "O", "bonds": ["O–O at 1.242 Å"], "its_anions": [{"atom": "O", "its_metals_(and_how_many_O_each_has)": "Zn at 2.39 Å (3 O)", "Bader_charge_e": -0.12, "spin": 0.84}, {"atom": "O", "its_metals_(and_how_many_O_each_has)": "Zn at 2.18 Å (3 O)", "Bader_charge_e": -0.17, "spin": 0.78}], "moving_O's_metals": "Zn at 2.39 Å (3 O)", "atoms_within_3.5_Å_of_the_moving_O_xyz": "O 0.00 0.00 0.00; O 0.68 0.02 1.04; Zn 0.17 2.38 -0.15; Zn 0.01 -1.92 1.78; O -1.64 2.11 0.18; O 0.18 1.74 -2.05; Zn -2.31 0.66 1.30; O 2.64 0.27 -0.71; Zn 1.50 0.31 -2.31; O -1.57 -0.92 2.09; O 0.94 -2.79 0.25; Zn -2.06 1.81 -1.66; Zn 0.26 -2.84 -1.62; Zn 2.76 -1.76 -0.15; Zn 2.97 1.29 0.97; O -2.97 0.10 -1.69; O 1.71 2.87 0.75; O 1.42 -1.62 -2.69", "imaginary_wavenumber_cm⁻¹": 72}, "end": {"it_is": "a triplet O₂ molecule", "bonds": ["O–O at 1.230 Å"], "its_anions": [{"atom": "O", "its_metals_(and_how_many_O_each_has)": "Zn at 2.35 Å (3 O), Zn at 2.47 Å (3 O)", "Bader_charge_e": -0.18, "spin": 0.79}, {"atom": "O", "its_metals_(and_how_many_O_each_has)": "Zn at 2.49 Å (4 O)", "Bader_charge_e": -0.06, "spin": 0.88}]}, "end_over_the_start_eV": {"r²SCAN": 1.22, "HSE06": 1.49, "DD-PBE0": 1.51, "HISS": 1.62, "HSE06, relaxed": 1.44}, "barrier_eV": {"r²SCAN": 1.68, "HSE06": 2.03, "DD-PBE0": 2.07, "HISS": 2.22, "HSE06, relaxed": 1.95}, "barrier's_range_across_methods": {"eV": 0.53, "percent_of_their_mean": 27}, "zero-point_change_eV": -0.03, "rates": {"100 °C": {"prefactor_THz": 4.6, "log10_of_the_rate_per_second": {"r²SCAN": -10.1, "HSE06": -14.8, "DD-PBE0": -15.3, "HISS": -17.3, "HSE06, relaxed": -13.7}, "range_in_decades": 7.2}, "250 °C": {"prefactor_THz": 3.8, "log10_of_the_rate_per_second": {"r²SCAN": -3.6, "HSE06": -7.0, "DD-PBE0": -7.3, "HISS": -8.8, "HSE06, relaxed": -6.2}, "range_in_decades": 5.1}, "400 °C": {"prefactor_THz": 3.5, "log10_of_the_rate_per_second": {"r²SCAN": -0.1, "HSE06": -2.7, "DD-PBE0": -2.9, "HISS": -4.1, "HSE06, relaxed": -2.1}, "range_in_decades": 4.0}}}], "notes": ["In r²SCAN, HSE06, DD-PBE0, HISS and relaxed HSE06, another charge's lowest form lies under the top of every hop that was found, so it may sooner change its charge in a film that has free electrons. Doing so in place may take more."]}], "note_on_the_runs": "A run of rough relaxations has up to four, with the time of all and the steps of the longest.", "run_times": ["rough r²SCAN relaxations of a search, in our DFT code, 3 runs (152 atoms): 589 to 715 s each on 8 vCPUs (AMD EPYC).", "rough r²SCAN bands, with their saddles and descents, in our DFT code, 7 runs (152 atoms): 231 to 5,115 s each on 8 vCPUs (AMD EPYC, Intel Xeon).", "r²SCAN saddle search and single point, in our DFT code (152 atoms): 1,111 s on 16 vCPUs (Intel Xeon).", "single points in HSE06, DD-PBE0, HISS, with the search for lower states, in our DFT code, 2 runs (152 atoms): 196 to 291 s each on one H100.", "HSE06 saddle search and single point, in our DFT code (152 atoms): 90 s on one H100.", "r²SCAN relaxation and single point, in our DFT code (152 atoms): 584 s on 16 vCPUs (AMD EPYC).", "HSE06 relaxation and single point, in our DFT code (152 atoms): 110 s on one H100.", "the whole cell's rough r²SCAN force constants, by finite differences, in our DFT code, 2 runs (152 atoms): 270 to 350 s each on one H100."]}